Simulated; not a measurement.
{"title": "Ta dissolved in V₂AlC", "series": ["Guests in V₂AlC, between the sites", "Guests in V₂AlC, on the Al site", "Guests in V₂AlC, on the V site", "Ta in conducting carbides, between the sites", "Ta in conducting carbides, on a metal's site"], "method": "Plane-wave PAW DFT in our DFT code, in a neutral periodic cell of the ideal crystal, of fixed size, at 0 K, with no zero-point energy or spin–orbit coupling. The learned potential PET-OMat-S 1.0 proposed starting structures, and gives none of the values. r²SCAN relaxed them with quicker settings: a 2×2×2 k-mesh, a smearing of 0.2 eV, coarser grids, larger cores for a host's late metals, and plane waves that fade out around 390 eV. r²SCAN's energies are single points at those structures, on a 6×6×5 mesh (interpolated from a coarser one) with that cutoff at 390 eV and a search for lower electronic and magnetic states, and are extrapolated from a smearing of 0.1 eV to none. PBEsol, RPBE and optB86b-vdW gave single points on the coarse mesh, with spin only where r²SCAN has moments and with those structures stretched to each one's own lattice, and take r²SCAN's correction for the mesh. Tantalum has 13 valence electrons.", "definitions": "A solution energy is that of putting one guest atom in the crystal, and is positive where that costs energy. The guest comes from body-centred cubic Ta. A removed host atom joins its own pure element (body-centred cubic V; face-centred cubic Al; diamond), so energies for different sites aren't for one equilibrium. A relaxation volume is by how much the defect would swell the crystal at a fixed shape (which the bulk modulus also assumes), from the cell's pressure. The strain energy is roughly what that swelling would take off the solution energy, and hasn't been taken off.", "known_errors": "These solution energies haven't been checked against measurements. In tests, a final mesh 1.6 times as dense moved 9 solution energies by 0.03 eV on average (0.9% of their size, and 0.06 eV at most). Cells of twice the size moved 15 solution energies by 0.05 eV on average (1.4% of their size, and 0.19 eV at most). VASP in our DFT code's place moved 9 solution energies by 0.01 eV on average (0.3% of their size, and 0.03 eV at most).", "host": {"name": "V₂AlC", "structure": "layered MAX phase", "space_group": "P6_3/mmc (194)", "r²SCAN lattice constants, Å": [2.886, 2.886, 13.119], "r²SCAN bulk modulus, GPa": 185, "supercell": "128 sites, at least 11.54 Å from their images", "formation energy, eV per atom": {"r²SCAN": -0.62, "PBEsol": -0.58, "RPBE": -0.56, "optB86b-vdW": -0.57}}, "sites": {"on the V site": {"solution energy, eV": {"against pure V": {"r²SCAN": 0.26, "PBEsol": 0.25, "RPBE": 0.21, "optB86b-vdW": 0.24}}, "agreement": "r²SCAN, PBEsol, RPBE and optB86b-vdW put it from 0.21 to 0.26 eV, a spread of 19% of r²SCAN's value.", "in r²SCAN": {"guest's nearest atoms' distances, Å": {"C": [2.11, 2.11, 2.11], "Al": [2.74, 2.74, 2.74]}, "guest's moment, μB": 0.0, "relaxation volume, Å³": 5.7, "those distances in the perfect crystal, Å": {"C": [2.01, 2.01, 2.01]}, "guest's distance from the site, Å": 0.09, "largest move of a host atom, Å": 0.09, "strain energy of the fixed cell, eV": 0.01, "atoms around the guest (x y z from it, Å)": "C 1.47 0.85 -1.24; C -1.48 0.85 -1.24; C 0.00 -1.70 -1.24; Al -1.50 -0.87 2.12; Al 0.00 1.74 2.12; Al 1.51 -0.87 2.12; V 0.00 1.68 -2.35; V 1.45 -0.84 -2.35; V -1.45 -0.84 -2.35; V -1.45 2.52 -0.09; V 1.45 -2.52 -0.09; V 1.45 2.52 -0.09; V -2.90 0.00 -0.09; V 2.90 0.00 -0.09; V -1.45 -2.52 -0.09"}}, "on the Al site": {"solution energy, eV": {"against pure Al": {"r²SCAN": 0.92, "PBEsol": 1.03, "RPBE": 0.95, "optB86b-vdW": 0.99}}, "agreement": "r²SCAN, PBEsol, RPBE and optB86b-vdW put it from 0.92 to 1.03 eV, a spread of 12% of r²SCAN's value.", "in r²SCAN": {"guest's nearest atoms' distances, Å": {"V": [2.74, 2.74, 2.75, 2.75, 2.75, 2.75], "Al": [2.88, 2.88, 2.88, 2.88, 2.88, 2.89]}, "guest's moment, μB": 0.0, "relaxation volume, Å³": 3.7, "those distances in the perfect crystal, Å": {"V": [2.72, 2.72, 2.72, 2.72, 2.72, 2.72], "Al": [2.89, 2.89, 2.89, 2.89, 2.89, 2.89]}, "guest's distance from the site, Å": 0.0, "largest move of a host atom, Å": 0.03, "strain energy of the fixed cell, eV": 0.01, "atoms around the guest (x y z from it, Å)": "V 0.00 -1.67 2.18; V -1.45 0.84 2.18; V 0.00 -1.67 -2.18; V 1.45 0.84 2.18; V -1.45 0.84 -2.18; V 1.45 0.84 -2.18; Al -1.42 -2.51 0.00; Al 1.42 -2.51 0.00; Al 2.88 0.03 0.00; Al -2.88 0.03 0.00; Al -1.46 2.49 0.00; Al 1.46 2.49 0.00"}}, "added, as an interstitial": {"solution energy, eV": {"r²SCAN": 4.15, "PBEsol": 4.25, "RPBE": 3.96, "optB86b-vdW": 4.02}, "agreement": "r²SCAN, PBEsol, RPBE and optB86b-vdW put it from 3.96 to 4.25 eV, a spread of 7% of r²SCAN's value.", "in r²SCAN": {"form": "The guest is on a site of V, 0.15 Å from its centre. Empty or shared site: Al (3.9 Å from the guest). An atom of V (3.2 Å from the guest) lies off the sites, 2.23 Å from an atom of Al. An atom of Al (4.8 Å from the guest) lies off the sites, 2.23 Å from an atom of V.", "guest's nearest atoms' distances, Å": {"C": [2.11, 2.13, 2.14], "Al": [2.74, 2.75]}, "guest's moment, μB": 0.0, "relaxation volume, Å³": 20.5, "atoms around the guest (x y z from it, Å)": "C 1.46 -0.82 -1.29; C -1.49 -0.82 -1.29; C -0.02 1.72 -1.27; Al 1.45 1.07 2.06; Al -1.54 0.95 2.06; Al -0.25 -1.86 2.06; V 1.40 -2.50 -0.15; V 2.88 0.03 -0.09; V -0.01 -1.63 -2.41; V 1.43 0.87 -2.39; V -1.49 -2.51 -0.20; V -2.93 0.02 -0.13; V -1.46 0.87 -2.39; V -1.47 2.55 -0.14; V 1.44 2.57 -0.15; V 2.03 -1.42 2.02", "strain energy of the fixed cell, eV": 0.16}}}, "run_times": ["r²SCAN relaxation of the perfect supercell, in our DFT code (128 atoms): 65 s on 16 vCPUs (AMD EPYC).", "r²SCAN single points at the full cutoff, on the fine mesh with a search for lower electronic states, and on the coarse mesh, in our DFT code (128 atoms): 1,558 s on 16 vCPUs (AMD EPYC).", "single points in PBEsol, RPBE, optB86b-vdW, in our DFT code (128 atoms): 207 s on 8 vCPUs (AMD EPYC).", "relaxations of a reference crystal or molecule in each functional, in our DFT code, 10 runs (1 to 8 atoms): 4 to 51 s each on 8 vCPUs (AMD EPYC, Intel Xeon).", "a search for single sites' forms with the learned potential PET-OMat-S 1.0, which only proposes structures, 2 runs (128 atoms): 46 to 76 s each on 4 vCPUs (AMD EPYC, Intel Xeon).", "r²SCAN relaxations of one site, in our DFT code, 2 runs (128 atoms): 267 to 314 s each on 8 vCPUs (Intel Xeon 6975P-C).", "r²SCAN single points at the full cutoff, on the fine mesh with a search for lower electronic states, and on the coarse mesh, in our DFT code, 6 runs (128 to 129 atoms): 52 to 78 s each on one H100.", "single points in PBEsol, RPBE, optB86b-vdW, in our DFT code, 3 runs (128 to 129 atoms): 11 to 62 s each on one H100.", "a search for forms and paths with the learned potential PET-OMat-S 1.0, which only proposes structures, 2 runs (129 atoms): 2,569 to 2,715 s each on 8 vCPUs (AMD EPYC, Intel Xeon).", "a stretch of the search for the lowest path, which is many r²SCAN relaxations and elastic bands, in our DFT code (129 atoms): 1,442 s on one H100."]}